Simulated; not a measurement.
{"material": "Pm-3m HfRu(110) on Pnma GdGaO₃(001)", "family": "metals on semiconductors and insulators", "design": {"substrate": "GdGaO3", "film": "HfRu", "fit": 1}, "method": "One abrupt interface between two stoichiometric slabs in vacuum, at 0 K, with the film strained to the substrate. Indices are on the axes of each space group's standard setting. Each crystal was relaxed beforehand in r²SCAN+rVV10 in VASP. The learned potential PET-MAD ranked its faces and endings, and with D3 chose the arrangement, and but for magnetic metals and some other magnets set the film's thinning and inner displacements and each slab's far face, which DFT holds as they are. r²SCAN+rVV10 in our DFT code (PAW, 480 eV, dipole correction) relaxed up to 6 Å on each side of the interface, and the same atoms of each slab alone, for up to three pairs of endings. The values are those of the pair with the highest work of separation less the cost of its two cuts, which is the potential's less what the bare slabs gain in DFT. Band edges are those of the unstrained bulk crystals in HSE06, plus any spin–orbit shift from r²SCAN in VASP, lined up by the atoms' potentials in each slab's middle, and followed to the interface along any field there.", "check_against_measurements": {"summary": "The barriers were compared with published measurements on 249 pairs, whatever face was measured and with a pair's two barriers related by its measured gap, and were 0.45 eV off for electrons and 0.53 for holes (root mean square), with the largest misses on wide gaps. Their differences between two substrates under one metal beat predicting none, though for electrons only narrowly without the gaps of over 5 eV, but those between two metals on one substrate didn't: they were 0.44 eV off against 0.38, though 70% of those measured at 0.2 eV or more had the right sign. The works were compared with those of 62 pairs, mostly from liquid drops on ceramics or glass and then raised by 28% (the median by which the solid metals' calculated surface energies exceed their liquids' measured surface tensions), and were 0.76 J/m² too high on average, most of all on nitrides, SiC and diamond, and their differences were worse than predicting none (1.04 against 0.54 J/m²). The dipole is unchecked. Where two metals' barriers were calculated to differ by 0.65 eV or more, the measured difference was typically a third of that, so a ranking of metals is the calculation's, and may not hold in real contacts. The 25 electron barriers that were calculated at 0.6 eV or less, with 1.5 eV or more for holes, were 0.5 eV too low on average. About a fifth of the library was added after this comparison: most of its magnets, ordered alloys and semimetals, every crystal of over 24 atoms, and those with Pr, Nd or a noble gas. Eleven electron barriers with those metals, seven of them Cr's, were then 0.77 eV off, or 0.43 without Cr on BN, which was 2.2 eV too low. Three more were stopped unfinished.", "properties": {"electron barrier": {"bar": "missed, with an error in a change of substrate of 0.63 eV, against a bar of 0.40 and 1.31 for predicting no change", "least_change_taken_as_resolved": "0.65 eV"}, "hole barrier": {"bar": "missed, with an error in a change of substrate of 0.80 eV, against a bar of 0.40 and 1.71 for predicting no change", "least_change_taken_as_resolved": "0.8 eV"}}, "failed": {"a barrier's change between two metals on one substrate": "an error of 0.44 eV, against a bar of 0.40 and 0.38 for predicting no change", "work of separation": "an error in a change of 1.04 J/m², against a bar of 0.45 and 0.54 for predicting no change"}}, "known_limit": "Against measurements of liquid metals on crystals with a gap, this method's works of separation did worse than predicting no change. They are those of ideal, clean faces, and can be many times the measured ones, above all on diamond, SiC and nitrides. Where our DFT code holds a lanthanide's 4f shell in the core, it uses pslibrary's PAW files with an added f projector. That projector was set by agreement with VASP, so a repeat in VASP isn't wholly independent.", "warnings": ["The 4f electrons of Gd are held in the core, as for a trivalent atom, by pslibrary's PAW files with an added f projector that was set by agreement with VASP.", "Nothing tests how far the two crystals would react in time, or whether this interface could be grown. Other faces, endings or oxygen contents can give very different values."], "caution": "Some of these results are doubtful; see the notes after them.", "substrate": {"formula": "GdGaO3", "space_group": "Pnma", "lattice_lengths_A": [5.528, 7.578, 5.285], "face": "(001)", "cells_in_the_ending": 1, "outer_planes_before_relaxing": "O₂, O at 0.5 Å, Gd₂Ga₂ at 1.0 Å, O at 1.6 Å", "on_the_relaxed_bare_face": "each element's outermost atom lies at a depth of 0.0 Å for O, 0.8 Å for Gd and 0.9 Å for Ga", "hse06_gap_eV": 5.82, "r2scan_rvv10_gap_without_spin_orbit_coupling_eV": 4.77, "spin_orbit_coupling_included": true, "bare_ionisation_energy_eV": 7.56, "bare_electron_affinity_eV": 1.74}, "film": {"formula": "HfRu", "space_group": "Pm-3m", "lattice_lengths_A": [3.219, 3.219, 3.219], "face": "(110)", "cells_in_the_ending": 1, "outer_planes_before_relaxing": "HfRu, HfRu at 2.3 Å", "on_the_relaxed_bare_face": "each element's outermost atom lies at a depth of 0.0 Å for Hf and 0.2 Å for Ru", "note": "The lattice lengths are the unstrained crystal's, and the bare levels the strained film's.", "bare_work_function_eV": 4.57}, "fit": "3 cells of HfRu(110) on 1 of GdGaO₃(001), with [1-11] along [100], in 41.9 Å² and 106 atoms; the film is strained by −0.9% and −3.9% in the plane and +1.9% along its normal", "values": {"electron_barrier_eV": 2.01, "hole_barrier_eV": 3.81, "work_of_separation_J_per_m2": 2.93, "shortest_distance_across_A": 2.03, "interface_dipole_eV": 0.81}, "standard_errors": {}, "definitions": {"electron_barrier_eV": "The substrate's conduction edge less the Fermi level.", "hole_barrier_eV": "The Fermi level less the substrate's valence edge.", "work_of_separation_J_per_m2": "The energy to part the interface into two relaxed slabs, with the film still strained.", "shortest_distance_across_A": "The shortest distance between an atom of the substrate and one of the film.", "interface_dipole_eV": "How far joining raises the film's levels against the substrate's, from where a common vacuum level puts them."}, "search": ["the learned potential PET-MAD, with D3's dispersion, relaxed 32 placings, and has a work of separation of 3.10 J/m² for this one", "GdGaO₃ ends, before relaxing and in one cell of its face, in O₂, O at 0.5 Å, Gd₂Ga₂ at 1.0 Å, O at 1.6 Å", "HfRu ends, before relaxing and in one cell of its face, in HfRu, HfRu at 2.3 Å", "the potential has no spin, and was given Y in place of Gd"], "other_endings": [], "bonding": "shortest distance across 2.03 Å (Hf–O, the film's atom first); contacts within 1.17 times their covalent radii and 0.7 Å of both atoms' shortest: Hf–O 9.5 per nm² at 2.03–2.20 Å, Ru–O 2.4 per nm² at 2.11 Å, Ru–Ga 4.8 per nm² at 2.68–2.75 Å, Hf–Ga 2.4 per nm² at 2.77 Å, Ru–Gd 4.8 per nm² at 3.08–3.40 Å", "structure": {"cell_A": [[5.528, 0.0, 0.0], [0.0, 7.578, 0.0], [0.0, 0.0, 44.8]], "symbols": "O O O Gd Ga Ga Gd O O O O O O Gd Ga Ga Gd O O O O O O Gd Ga Ga Gd O O O O O O Gd Ga Ga Gd O O O O O O Gd Ga Ga Gd O O O O O O Gd Ga Ga Gd O O O O O O Gd Ga Ga Gd O O O Hf Ru Hf Ru Hf Ru Hf Ru Hf Ru Hf Ru Hf Ru Hf Ru Hf Ru Hf Ru Hf Ru Hf Ru Hf Ru Hf Ru Hf Ru Hf Ru Hf Ru Hf Ru", "substrate_atoms": 70, "positions_from_the_learned_potential_A": [[1.83, 3.61, 6.92], [1.83, 0.18, 6.92], [0.12, 5.68, 7.33], [2.92, 1.9, 7.69], [0.16, 7.55, 7.82], [0.17, 3.82, 7.82], [2.43, 5.69, 7.72], [5.22, 1.9, 8.0], [3.9, 4.18, 8.77], [3.9, 7.19, 8.77], [1.07, 4.14, 9.48], [1.08, 7.22, 9.48], [2.54, 1.89, 9.83], [5.15, 5.68, 10.26], [2.78, 7.57, 10.38], [2.78, 3.8, 10.38], [0.34, 1.89, 10.49], [2.97, 5.68, 10.94], [4.41, 3.35, 11.44], [4.41, 0.44, 11.43], [1.66, 3.4, 11.97], [1.66, 0.39, 11.97], [0.17, 5.68, 12.49], [3.11, 1.89, 12.93], [0.0, 0.0, 13.02], [0.0, 3.79, 13.02], [2.42, 5.68, 13.11], [5.36, 1.89, 13.55], [3.87, 4.18, 14.07], [3.87, 7.19, 14.07], [1.11, 4.18, 14.61], [1.11, 7.19, 14.61], [2.6, 1.89, 15.13], [5.18, 5.68, 15.57], [2.76, 0.0, 15.66], [2.76, 3.79, 15.66], [0.35, 1.89, 15.75], [2.93, 5.68, 16.19], [4.42, 3.4, 16.71], [4.42, 0.39, 16.71], [1.66, 3.4, 17.26], [1.66, 0.39, 17.26], [0.17, 5.68, 17.78], [3.11, 1.89, 18.21], [0.0, 0.0, 18.3], [0.0, 3.79, 18.3], [2.42, 5.68, 18.39], [5.36, 1.89, 18.83], [3.85, 4.17, 19.35], [3.83, 7.2, 19.3], [1.06, 4.17, 19.93], [1.08, 7.18, 19.89], [2.56, 1.92, 20.43], [5.14, 5.7, 20.76], [2.75, 0.03, 20.86], [2.74, 3.8, 20.93], [0.31, 1.89, 21.08], [2.93, 5.68, 21.33], [4.4, 3.38, 22.11], [4.41, 0.35, 21.94], [1.68, 3.46, 22.61], [1.65, 0.37, 22.47], [0.11, 5.65, 22.92], [3.11, 1.88, 23.37], [5.44, 7.42, 23.67], [0.07, 3.83, 23.7], [2.31, 5.89, 23.4], [5.4, 1.77, 23.95], [3.51, 4.72, 24.84], [3.52, 7.54, 24.48], [0.19, 5.22, 37.88], [4.8, 0.16, 37.63], [3.88, 6.48, 35.52], [1.11, 6.48, 35.48], [0.19, 5.22, 33.16], [4.8, 0.16, 33.16], [3.87, 6.48, 30.84], [1.11, 6.48, 30.86], [0.18, 5.23, 28.52], [4.78, 0.17, 28.55], [3.9, 6.46, 26.17], [1.04, 6.52, 26.33], [2.04, 0.17, 37.88], [1.12, 2.69, 37.63], [0.19, 1.43, 35.52], [2.96, 1.42, 35.48], [2.03, 0.16, 33.16], [1.11, 2.69, 33.16], [0.19, 1.43, 30.84], [2.94, 1.43, 30.85], [2.01, 0.17, 28.49], [1.12, 2.7, 28.51], [0.23, 1.49, 25.97], [2.89, 1.42, 26.32], [3.88, 2.69, 37.88], [2.96, 5.21, 37.63], [2.04, 3.95, 35.52], [4.8, 3.95, 35.48], [3.88, 2.69, 33.16], [2.96, 5.22, 33.16], [2.04, 3.95, 30.84], [4.8, 3.95, 30.84], [3.89, 2.67, 28.49], [2.95, 5.2, 28.52], [2.06, 4.0, 26.18], [4.88, 3.95, 26.3]], "relaxed_positions_A": [[1.83, 3.61, 6.92], [1.83, 0.18, 6.92], [0.12, 5.68, 7.33], [2.92, 1.9, 7.69], [0.16, 7.55, 7.82], [0.17, 3.82, 7.82], [2.43, 5.69, 7.72], [5.22, 1.9, 8.0], [3.9, 4.18, 8.77], [3.9, 7.19, 8.77], [1.07, 4.14, 9.48], [1.08, 7.22, 9.48], [2.54, 1.89, 9.83], [5.15, 5.68, 10.26], [2.78, 7.57, 10.38], [2.78, 3.8, 10.38], [0.34, 1.89, 10.49], [2.97, 5.68, 10.94], [4.41, 3.35, 11.44], [4.41, 0.44, 11.43], [1.66, 3.4, 11.97], [1.66, 0.39, 11.97], [0.17, 5.68, 12.49], [3.11, 1.89, 12.93], [0.0, 0.0, 13.02], [0.0, 3.79, 13.02], [2.42, 5.68, 13.11], [5.36, 1.89, 13.55], [3.87, 4.18, 14.07], [3.87, 7.19, 14.07], [1.11, 4.18, 14.61], [1.11, 7.19, 14.61], [2.6, 1.89, 15.13], [5.18, 5.68, 15.57], [2.76, 0.0, 15.66], [2.76, 3.79, 15.66], [0.35, 1.89, 15.75], [2.93, 5.68, 16.19], [4.42, 3.4, 16.71], [4.42, 0.39, 16.71], [1.66, 3.4, 17.26], [1.66, 0.39, 17.26], [0.17, 5.68, 17.78], [3.11, 1.89, 18.21], [0.0, 0.0, 18.3], [0.0, 3.79, 18.3], [2.42, 5.68, 18.39], [5.36, 1.89, 18.83], [3.87, 4.15, 19.35], [3.85, 7.23, 19.28], [1.08, 4.17, 19.91], [1.09, 7.21, 19.87], [2.56, 1.93, 20.46], [5.17, 5.71, 20.82], [2.76, 0.04, 20.85], [2.74, 3.78, 20.92], [0.29, 1.87, 21.13], [2.89, 5.67, 21.25], [4.38, 3.42, 22.15], [4.36, 0.31, 21.92], [1.67, 3.48, 22.63], [1.65, 0.33, 22.48], [0.09, 5.66, 23.01], [3.13, 1.84, 23.37], [5.57, 7.34, 23.93], [0.1, 3.82, 23.79], [2.43, 5.86, 23.38], [5.42, 1.72, 23.99], [3.48, 4.76, 24.98], [3.57, 7.52, 24.56], [0.18, 5.24, 37.96], [4.79, 0.18, 37.7], [3.86, 6.5, 35.6], [1.1, 6.5, 35.55], [0.17, 5.24, 33.23], [4.78, 0.18, 33.23], [3.86, 6.51, 30.92], [1.1, 6.5, 30.94], [0.17, 5.25, 28.6], [4.77, 0.19, 28.64], [3.85, 6.49, 26.28], [1.01, 6.57, 26.39], [2.02, 0.19, 37.96], [1.1, 2.71, 37.7], [0.18, 1.45, 35.6], [2.94, 1.44, 35.55], [2.02, 0.18, 33.23], [1.1, 2.71, 33.23], [0.17, 1.45, 30.92], [2.93, 1.45, 30.93], [1.99, 0.2, 28.58], [1.1, 2.72, 28.61], [0.19, 1.54, 26.06], [2.85, 1.45, 26.42], [3.86, 2.71, 37.96], [2.94, 5.23, 37.7], [2.02, 3.97, 35.6], [4.78, 3.97, 35.55], [3.86, 2.71, 33.23], [2.94, 5.24, 33.23], [2.02, 3.97, 30.92], [4.78, 3.97, 30.93], [3.88, 2.69, 28.56], [2.93, 5.23, 28.63], [2.03, 4.01, 26.28], [4.88, 3.97, 26.35]], "largest_force_eV_per_A": 0.033}, "notes_on_the_results": {"warnings": ["The crystals have begun to react or mix, and the values include that. These atoms have lost at least half of their shortest bonds to their own crystal, and are bonded to the other: 1 O of GdGaO₃ (from Ga to Hf)."]}, "run_times": ["structure search with the learned potential PET-MAD and D3 (106 atoms): 183 s on 16 vCPUs (AMD EPYC).", "r²SCAN+rVV10 potentials and edges of a bulk crystal in our DFT code (20 atoms): 6 s on 16 vCPUs (AMD EPYC).", "HSE06 band edges of a bulk crystal in our DFT code (20 atoms): 21 s on 60 vCPUs (AMD EPYC).", "r²SCAN+rVV10 relaxation of a slab in our DFT code, 2 runs (70 to 106 atoms): 107 to 1,050 s each on 16 vCPUs (AMD EPYC).", "r²SCAN+rVV10 single point of a slab in our DFT code, 2 runs (70 to 106 atoms): 328 to 1,086 s each on 16 vCPUs (AMD EPYC, Intel Xeon).", "r²SCAN+rVV10 relaxation of a slab in our DFT code (36 atoms): 67 s on 16 vCPUs (AMD EPYC).", "r²SCAN+rVV10 single point of a slab in our DFT code (36 atoms): 38 s on 16 vCPUs (AMD EPYC)."]}